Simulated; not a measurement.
{"material": "amorphous Si₆₁Y₂₆Al₁₃ oxide", "family": "silicate, aluminate and oxynitride glasses", "design": {"Al": 13, "Mg": 0, "Sr": 0, "La": 0, "Y": 26, "Sc": 0, "Ta": 0, "Ti": 0, "nitrogen": 0}, "nominal_atomic_percent": {"Si": 21.75, "Y": 9.27, "Al": 4.63, "O": 64.35}, "method": "One small cell of this glass, which a learned potential quenched from the melt. r²SCAN in the DFT code relaxed the atoms without spin, in a cell whose volume the potential had set, and HSE06 was run on the result. A gap lies between a cell's highest filled and lowest empty levels at Γ, so tail and defect states count. The formation energy is from the elements' crystals and O₂ and N₂ molecules, with no correction. The quench is many orders of magnitude faster than any real melt's, and the glass has no hydrogen or pores, so a deposited film may be denser or lighter. This composition may crystallise or unmix when it is really melted.", "check_against_measurements": "None of these values has been checked against measurements.", "atoms_in_the_cell": {"Al": 3, "O": 51, "Si": 18, "Y": 7}, "shows_crystalline_order": false, "formation_energy_ev_per_atom": -3.143, "r2scan_gap_ev": 4.809, "hse06_gap_ev": 5.905, "relaxation": {"converged": true, "steps": 7, "energy_change_ev": -0.141, "largest_force_left_ev_per_angstrom": 0.028}, "structure_from_the_learned_potential": {"cubic_cell_side_angstrom": 10.366, "positions_angstrom": {"Al": [[6.94, 2.741, 4.016], [8.746, 10.315, 9.583], [7.397, 0.062, 2.083]], "O": [[2.857, 7.835, 0.917], [8.86, 8.511, 5.42], [7.295, 10.35, 0.257], [6.774, 6.631, 4.667], [8.627, 5.722, 1.634], [2.189, 5.926, 5.483], [5.848, 10.0, 2.723], [8.303, 6.597, 6.811], [6.573, 2.069, 8.428], [0.881, 10.104, 1.971], [5.356, 1.841, 4.1], [6.669, 3.587, 0.19], [4.914, 6.179, 6.486], [1.018, 1.634, 3.509], [10.168, 3.902, 9.741], [3.885, 6.75, 9.103], [1.915, 0.717, 6.522], [2.187, 3.857, 3.943], [1.51, 2.123, 8.71], [2.173, 6.072, 2.731], [3.998, 1.088, 8.078], [6.885, 7.22, 8.971], [9.671, 9.059, 0.007], [9.226, 6.312, 9.308], [10.185, 3.909, 2.688], [3.291, 0.32, 3.246], [4.349, 5.579, 3.976], [7.768, 1.68, 2.633], [10.197, 3.192, 5.194], [5.992, 4.07, 5.263], [9.568, 5.964, 4.296], [5.481, 7.19, 0.979], [4.96, 3.99, 8.376], [4.627, 9.113, 9.704], [9.51, 2.543, 7.541], [7.675, 2.227, 5.574], [9.687, 0.618, 5.722], [7.739, 4.111, 3.271], [0.531, 8.85, 6.771], [0.959, 5.563, 7.944], [1.248, 5.869, 0.215], [3.099, 3.083, 6.742], [4.667, 1.575, 1.431], [6.482, 8.679, 6.349], [1.451, 9.488, 4.494], [3.139, 8.677, 6.508], [0.37, 7.625, 1.909], [8.699, 9.871, 7.905], [8.623, 9.155, 2.304], [9.503, 1.52, 9.961], [7.513, 4.616, 8.29]], "Si": [[5.535, 5.608, 5.09], [9.223, 2.148, 5.997], [0.26, 5.458, 9.394], [1.7, 0.205, 3.295], [10.1, 9.052, 1.57], [0.75, 3.162, 3.846], [6.401, 3.62, 8.983], [4.784, 0.866, 2.875], [9.429, 9.622, 6.513], [1.899, 9.54, 6.069], [2.747, 5.39, 4.056], [9.0, 5.119, 3.095], [10.31, 2.479, 8.919], [7.891, 6.168, 8.337], [4.251, 7.67, 0.068], [2.619, 1.758, 7.545], [1.698, 6.856, 1.434], [7.496, 7.637, 5.729]], "Y": [[8.489, 3.179, 1.168], [0.195, 6.631, 6.008], [5.359, 2.405, 6.543], [3.258, 5.206, 7.587], [7.565, 7.418, 0.756], [5.283, 0.833, 9.921], [4.89, 8.183, 7.629]]}}, "structure_relaxed_by_dft": {"cubic_cell_side_angstrom": 10.366, "positions_angstrom": {"Al": [[6.949, 2.746, 4.01], [8.741, 10.307, 9.574], [7.415, 0.07, 2.085]], "O": [[2.826, 7.836, 0.925], [8.788, 8.533, 5.399], [7.298, 10.359, 0.253], [6.743, 6.662, 4.697], [8.628, 5.695, 1.638], [2.174, 5.951, 5.491], [5.871, 9.994, 2.719], [8.277, 6.63, 6.848], [6.6, 2.039, 8.362], [0.912, 10.077, 1.94], [5.377, 1.834, 4.088], [6.702, 3.486, 0.15], [4.907, 6.191, 6.519], [1.026, 1.65, 3.443], [10.162, 3.895, 9.733], [3.877, 6.726, 9.138], [1.879, 0.753, 6.51], [2.221, 3.857, 3.987], [1.528, 2.132, 8.719], [2.148, 6.066, 2.743], [3.996, 1.08, 8.043], [6.869, 7.18, 9.046], [9.707, 9.08, 10.35], [9.247, 6.315, 9.304], [10.231, 3.949, 2.695], [3.317, 0.337, 3.213], [4.338, 5.605, 3.997], [7.779, 1.693, 2.629], [10.219, 3.178, 5.169], [5.977, 4.09, 5.277], [9.595, 5.986, 4.294], [5.423, 7.165, 1.044], [4.997, 3.95, 8.351], [4.634, 9.091, 9.742], [9.543, 2.535, 7.523], [7.69, 2.256, 5.566], [9.654, 0.623, 5.685], [7.767, 4.121, 3.295], [0.502, 8.863, 6.728], [0.977, 5.53, 7.952], [1.25, 5.844, 0.222], [3.094, 3.09, 6.744], [4.724, 1.588, 1.42], [6.449, 8.691, 6.421], [1.461, 9.532, 4.469], [3.108, 8.73, 6.504], [0.329, 7.593, 1.896], [8.695, 9.88, 7.888], [8.633, 9.152, 2.28], [9.5, 1.52, 9.941], [7.535, 4.61, 8.282]], "Si": [[5.516, 5.626, 5.116], [9.237, 2.162, 5.979], [0.26, 5.448, 9.395], [1.725, 0.215, 3.251], [10.103, 9.042, 1.545], [0.782, 3.169, 3.831], [6.449, 3.575, 8.944], [4.818, 0.866, 2.855], [9.393, 9.626, 6.481], [1.87, 9.572, 6.047], [2.742, 5.402, 4.072], [9.03, 5.121, 3.104], [10.321, 2.474, 8.917], [7.891, 6.174, 8.369], [4.227, 7.656, 0.094], [2.616, 1.765, 7.535], [1.676, 6.841, 1.439], [7.445, 7.66, 5.775]], "Y": [[8.498, 3.178, 1.174], [0.204, 6.611, 6.04], [5.348, 2.38, 6.531], [3.297, 5.174, 7.632], [7.472, 7.391, 0.823], [5.28, 0.834, 9.922], [4.82, 8.19, 7.654]]}}, "run_times": ["a learned potential's quench at 7 K/ps in LAMMPS, 4 melts to a run, 4 runs (401 atoms): 2,961 to 3,588 s each on 4 vCPUs (AMD EPYC).", "a learned potential's quench of 6 small cells in LAMMPS (81 atoms): 207 s on 4 vCPUs (AMD EPYC).", "r²SCAN relaxation, 6 runs (79 to 84 atoms): 24 to 106 s each on 16 vCPUs (AMD EPYC, Intel Xeon).", "r²SCAN single point, 6 runs (79 to 84 atoms): 8 to 12 s each on 16 vCPUs (Intel Xeon).", "HSE06 single point, 6 runs (79 to 84 atoms): 21 to 36 s each on 16 vCPUs (Intel Xeon)."]}